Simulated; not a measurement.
{"formula": "ScVSn", "space_group": "P4/nmm", "property": "plasma frequency and Fermi velocity", "method": {"name": "r²SCAN", "program": "The DFT code and BoltzTraP2 26.3.1", "known_error": "In our tests on 28 metals, its plasma frequencies missed the measured ones by 13% in the median and were mostly too high, most of all in the magnets Fe and FeSn, at 1.7 and 2.6 times the measured."}, "notes": ["BoltzTraP2 interpolated the bands from 160 irreducible k-points. The sums over the Fermi surface are at 300 K, without spin–orbit coupling. The plasma frequency is Drude's, unscreened. All electrons are taken to have one mean free path λ, which isn't calculated. Correlations that make electrons heavier are left out.", "These are the figures of the magnetic order that is given, and can change much with that order.", "The remaining notes are on the crystal's structure and ground state.", "r²SCAN can give a metal moments that are too large, or that the real one lacks, and can choose the wrong order.", "r²SCAN's large moments on V made several metals' volumes over 5% too large in our tests."], "values": {"plasma_frequency_eV": 2.39, "rms_fermi_velocity_1e5_m_per_s": 2.32, "resistivity_times_mean_free_path_1e-16_ohm_m2": 20.9}, "structure": {"origin_choice": 2, "cell": {"a": 4.052, "c": 7.516}, "sites": [["Sc", "2c", 0.25, 0.25, 0.3403], ["V", "2a", 0.75, 0.25, 0], ["Sn", "2c", 0.25, 0.25, 0.7402]], "relaxed_in": "r²SCAN", "starting_structure": "a guess, made by putting other elements into a known structure and scaling its cell"}, "ground_state": {"method": "r²SCAN", "program": "dft", "energy_above_hull_meV_per_atom": 58, "magnetic_order": "antiferromagnetic"}, "notes_on_the_results": {"notes": ["On their own k-mesh, these sums have 0.84 states per eV and atom at the Fermi level.", "The resistivity times λ is 20.2 × 10⁻¹⁶ Ω m² in the ab plane and 22.4 along c, with a harmonic mean of 20.9."]}, "run_times": {"this_property": ["r²SCAN single point with band energies, 3 runs (6 atoms, 720 k-points, spin-polarised): from 13 s (bands at 72 k-points) to 33 s (bands at 320 k-points) on 16 vCPUs (AMD EPYC), summing to 62 s.", "BoltzTraP2, band interpolation and Boltzmann transport, 2 runs (6 atoms, 10 bands): 3 s (72 irreducible k-points) and 3 s (160 irreducible k-points) on 4 vCPUs (Intel Xeon).", "Together these used 17 vCPU-minutes."]}}